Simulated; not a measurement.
{"series": "Local modes of Mg_Si–Ti_Si(-2) across hosts", "what_changes": "the host", "about": "These values are gathered from the members' own records, and the series may have further members that aren't given here. A pair of members is compared in the methods that have both. The methods disagree on it if two put it in opposite orders, each by more than any stated margin, and it's otherwise too close to tell if one is within that margin. Signs are counted likewise. A percentage is null where the mean size is within the margin. Agreement between methods doesn't show that they're right.", "quantities": [{"quantity": "the harmonic wavenumber of the highest local vibrational mode of the defect's light atoms and their neighbours, in cm⁻¹", "methods_and_checks": ["Plane-wave PAW DFT in VASP, by finite displacements, in cells of 64 to 224 sites. Each method relaxes the defect itself, on one fixed lattice. A mode counts as local only outside the host's phonon bands, so a defect with none may still vibrate faster than one whose mode lies in a gap between them. Another method's value is for the mode that is highest in r²SCAN, though it may not be that method's own highest. It's r²SCAN's value times their ratio, which may be from a smaller cell or fewer k-points. A small v is a vacancy. For modes of heavier atoms, r²SCAN passed a check against 45 measured lines in semiconductors, with none in an oxide. It found no mode for one. Its harmonic values of the rest were 2.0% off on average and 9% at worst, and its changes between defects in one host were 8% off, with the right sign in 269 of the 270 that were over 3%. HSE06 was about 2% off, and PBEsol and RPBE 3 to 4% too low."], "members": [{"member": "4H-SiC", "note": "In r²SCAN it lies 1% above the host's phonon bands, but so near them that the longest longitudinal optical waves, which the cell lacks, may reach it. It's mostly a motion of the atoms about the light ones.", "r²SCAN": 970.0, "HSE06": 975.0, "PBEsol": 952.0, "RPBE": 958.0}, {"member": "β-Si₃N₄", "note": "In r²SCAN it lies 7% above the host's phonon bands. It's mostly a motion of the atoms about the light ones.", "r²SCAN": 1205.0, "HSE06": 1210.0, "PBEsol": 1188.0, "RPBE": 1195.0}], "agreement": {"margin": 10.0, "all methods": {"on_each_member's_sign": {"agree": 2, "disagree": 0}, "on_each_pair's_order": {"agree": 1, "disagree": 0}}, "HSE06 against r²SCAN": {"on_each_member's_sign": {"agree": 2, "disagree": 0}, "on_each_pair's_order": {"agree": 1, "disagree": 0}, "mean_difference": 5.0, "mean_absolute_difference_as_percent_of_the_mean_size": 0.5, "mean_absolute_difference_in_changes_between_members_as_percent_of_their_mean_size": 0.0}, "PBEsol against r²SCAN": {"on_each_member's_sign": {"agree": 2, "disagree": 0}, "on_each_pair's_order": {"agree": 1, "disagree": 0}, "mean_difference": -17.5, "mean_absolute_difference_as_percent_of_the_mean_size": 1.6, "mean_absolute_difference_in_changes_between_members_as_percent_of_their_mean_size": 0.4}, "RPBE against r²SCAN": {"on_each_member's_sign": {"agree": 2, "disagree": 0}, "on_each_pair's_order": {"agree": 1, "disagree": 0}, "mean_difference": -11.0, "mean_absolute_difference_as_percent_of_the_mean_size": 1.0, "mean_absolute_difference_in_changes_between_members_as_percent_of_their_mean_size": 0.9}}}]}